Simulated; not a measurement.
{"series": "Adsorption of the compounds MCl5 on Si₀.₅Ge₀.₅(100), with OH on each dimer's Si and H on its Ge, on alternate sides of the row", "what_changes": "the central atom M", "about": "These values are gathered from the members' own records, and the series may have further members that aren't given here. A pair of members is compared in the methods that have both. The methods disagree on it if two put it in opposite orders, each by more than any stated margin, and it's otherwise too close to tell if one is within that margin. Signs are counted likewise. A percentage is null where the mean size is within the margin. Agreement between methods doesn't show that they're right.", "quantities": [{"quantity": "adsorption energy, in eV", "methods_and_checks": ["Plane-wave PAW DFT, with one adsorbate in a periodic slab's cell. A learned potential proposed the poses, r²SCAN+rVV10 relaxed the best, and the other functionals took its lowest structure, which they relaxed again on metals and left as it was elsewhere, so another form may be lower in them. Each value is for the lowest structure found in which the adsorbate stays whole, counted from the clean slab and the free adsorbate, and is negative for binding. A member that reacted in every start, or in effect in its lowest structure, is missing. Reactions weren't searched for and no barrier was calculated, so a member with no remark on a lower product may be only metastable too. Members can also differ in their cell, as each one's coverage shows, and unlike surfaces in their slab's thickness and in how fully they're ended."], "members": [{"member": "MoCl5", "note": "0.8 per nm²; Mo bonded to the surface's H at 1.96 Å, hydrogen-bonded; on a denser k-mesh than usual; this state may have a partly filled band, so its energy may depend more than usual on the coverage; its class is unchecked against measurements; its own record has a doubt", "r²SCAN+rVV10": -1.56, "rev-vdW-DF2": -1.39, "RPBE-D3": -1.48}, {"member": "TaCl5", "note": "0.8 per nm²; Ta bonded to the surface's O at 2.19 Å, hydrogen-bonded; its class is unchecked against measurements", "r²SCAN+rVV10": -1.37, "rev-vdW-DF2": -1.23, "RPBE-D3": -1.17, "HSE06-D3": -1.53, "ωB97M-V": -1.51}, {"member": "WCl5", "note": "0.8 per nm²; W bonded to the surface's O at 2.14 Å, hydrogen-bonded; its class is unchecked against measurements; its own record has a doubt", "r²SCAN+rVV10": -1.35, "rev-vdW-DF2": -1.23, "RPBE-D3": -1.21, "HSE06-D3": -1.51}], "agreement": {"margin": 0.05, "all methods": {"on_each_member's_sign": {"agree": 3, "disagree": 0}, "on_each_pair's_order": {"agree": 2, "disagree": 0, "too_close_to_tell": 1}}, "rev-vdW-DF2 against r²SCAN+rVV10": {"on_each_member's_sign": {"agree": 3, "disagree": 0}, "on_each_pair's_order": {"agree": 2, "disagree": 0, "too_close_to_tell": 1}, "mean_difference": 0.143, "mean_absolute_difference_as_percent_of_the_mean_size": 10.0, "mean_absolute_difference_in_changes_between_members_as_percent_of_their_mean_size": 23.8}, "RPBE-D3 against r²SCAN+rVV10": {"on_each_member's_sign": {"agree": 3, "disagree": 0}, "on_each_pair's_order": {"agree": 2, "disagree": 0, "too_close_to_tell": 1}, "mean_difference": 0.14, "mean_absolute_difference_as_percent_of_the_mean_size": 9.8, "mean_absolute_difference_in_changes_between_members_as_percent_of_their_mean_size": 57.1}, "HSE06-D3 against r²SCAN+rVV10": {"on_each_member's_sign": {"agree": 2, "disagree": 0}, "on_each_pair's_order": {"agree": 0, "disagree": 0, "too_close_to_tell": 1}, "mean_difference": -0.16, "mean_absolute_difference_as_percent_of_the_mean_size": 11.8, "mean_absolute_difference_in_changes_between_members_as_percent_of_their_mean_size": null}}}]}